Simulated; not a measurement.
{"material": "Amm2 BaTiO₃(100) on I-42m Cu₂ZnGeSe₄(001)", "family": "junctions of semiconductors and insulators", "design": {"substrate": "Cu2ZnGeSe4", "film": "BaTiO3 Amm2", "fit": 1}, "method": "One abrupt interface between two stoichiometric slabs in vacuum, at 0 K, with the film strained to the substrate. Indices are on the axes of each space group's standard setting. Each crystal was relaxed beforehand in r²SCAN+rVV10 in VASP. The learned potential PET-MAD ranked its faces and endings, and with D3 chose the arrangement, and but for magnetic metals and some other magnets set the film's thinning and inner displacements and each slab's far face, which DFT holds as they are. r²SCAN+rVV10 in our DFT code (PAW, 480 eV, dipole correction) relaxed up to 6 Å on each side of the interface, and the same atoms of each slab alone, for up to three pairs of endings. The values are those of the pair with the highest work of separation less the cost of its two cuts, which is the potential's less what the bare slabs gain in DFT. Band edges are those of the unstrained bulk crystals in HSE06, plus any spin–orbit shift from r²SCAN in VASP, lined up by the atoms' potentials in each slab's middle, and followed to the interface along any field there.", "check_against_measurements": {"summary": "The valence offsets were compared with published measurements on 103 pairs, whatever face was measured, and the conduction offsets on 40, many of them derived from measured gaps. They were 0.91 and 0.93 eV off (root mean square). Half of the valence offsets were within 0.38 eV, but 19 missed by over 1 eV, and the worst by 3.9 eV. Sorted afterwards, those with a face that is said to be made neutral by a partly filled plane, or with a warning of a field, did no better than predicting no change, and those with a gap of over 6 eV were about 1.2 eV off. The work and the dipole are unchecked. About a fifth of the library was added after this comparison: most of its magnets, ordered alloys and semimetals, every crystal of over 24 atoms, and those with Pr, Nd or a noble gas.", "properties": {"valence offset": {"bar": "missed, with a mean error in a change of 0.92 eV, against a bar of 0.35 and 1.76 for predicting no change", "least_change_taken_as_resolved": "0.95 eV"}, "conduction offset": {"bar": "missed, with a mean error in a change of 0.70 eV, against a bar of 0.35 and 1.42 for predicting no change", "least_change_taken_as_resolved": "0.95 eV"}}}, "warnings": ["Nothing tests how far the two crystals would react in time, or whether this interface could be grown. Other faces, endings or oxygen contents can give very different values."], "caution": "Some of these results are doubtful; see the notes after them.", "substrate": {"formula": "Cu2ZnGeSe4", "space_group": "I-42m", "lattice_lengths_A": [5.562, 5.562, 11.136], "face": "(001)", "cells_in_the_ending": 1, "outer_planes_before_relaxing": "Cu, Se₂ at 1.3 Å, ZnGe at 2.8 Å (the cut goes through a plane of Cu₂, and leaves it partly filled, with Cu)", "on_the_relaxed_bare_face": "each element's outermost atom lies at a depth of 0.0 Å for Cu, 0.2 Å for Se, 1.6 Å for Zn and 1.7 Å for Ge", "hse06_gap_eV": 0.8, "r2scan_rvv10_gap_without_spin_orbit_coupling_eV": 0.11, "spin_orbit_coupling_included": true, "bare_ionisation_energy_eV": 5.17, "bare_electron_affinity_eV": 4.38}, "film": {"formula": "BaTiO3", "space_group": "Amm2", "lattice_lengths_A": [3.972, 5.668, 5.683], "face": "(100)", "cells_in_the_ending": 1, "outer_planes_before_relaxing": "TiO₂, BaO at 2.0 Å", "on_the_relaxed_bare_face": "each element's outermost atom lies at a depth of 0.0 Å for O, 0.1 Å for Ti and 1.9 Å for Ba", "note": "The lattice lengths are the unstrained crystal's, and the bare levels the strained film's.", "hse06_gap_eV": 3.52, "r2scan_rvv10_gap_without_spin_orbit_coupling_eV": 2.44, "spin_orbit_coupling_included": true, "bare_ionisation_energy_eV": 7.57, "bare_electron_affinity_eV": 4.06}, "fit": "2 cells of BaTiO₃(100) on 1 of Cu₂ZnGeSe₄(001), with [010] along [100], in 30.9 Å² and 82 atoms; the film is strained by −1.9% and −2.1% in the plane and +1.6% along its normal", "values": {"valence_offset_eV": -2.1, "conduction_offset_eV": 0.62, "work_of_separation_J_per_m2": 0.93, "shortest_distance_across_A": 1.91, "interface_dipole_eV": 0.3, "alignment": "straddling (type I), with the lower conduction edge in Cu₂ZnGeSe₄ and the higher valence edge in Cu₂ZnGeSe₄"}, "standard_errors": {}, "definitions": {"valence_offset_eV": "The film's valence edge less the substrate's.", "conduction_offset_eV": "The film's conduction edge less the substrate's.", "work_of_separation_J_per_m2": "The energy to part the interface into two relaxed slabs, with the film still strained.", "shortest_distance_across_A": "The shortest distance between an atom of the substrate and one of the film.", "interface_dipole_eV": "How far joining raises the film's levels against the substrate's, from where a common vacuum level puts them."}, "search": ["the learned potential PET-MAD, with D3's dispersion, relaxed 64 placings of 2 pairs of endings, and has a work of separation of 0.91 J/m² for this one", "Cu₂ZnGeSe₄ ends, before relaxing and in one cell of its face, in Cu, Se₂ at 1.3 Å, ZnGe at 2.8 Å (the cut goes through a plane of Cu₂, and leaves it partly filled, with Cu)", "BaTiO₃ ends, before relaxing and in one cell of its face, in TiO₂, BaO at 2.0 Å"], "other_endings": ["in the same DFT with BaTiO₃ ending in BaO, TiO₂ at 2.0 Å, which ranks 0.09 J/m² behind: valence offset −1.09 eV, conduction offset +1.63 eV, dipole −2.43 eV and work of separation 0.83 J/m², with a bare ionisation energy of 3.84 eV for BaTiO₃ and O–Cu nearest across (its joined cell's furthest atom, of Cu, moved 0.29 Å; less sure, for states deep in a bare slab's gap)"], "bonding": "shortest distance across 1.91 Å (O–Cu, the film's atom first); contacts within 1.17 times their covalent radii and 0.7 Å of both atoms' shortest: O–Cu 3.2 per nm² at 1.91 Å, Ti–Se 6.5 per nm² at 2.90–2.91 Å", "structure": {"cell_A": [[5.562, 0.0, 0.0], [0.0, 5.562, 0.0], [0.0, 0.0, 53.76]], "symbols": "Cu Se Se Zn Ge Se Se Cu Cu Se Se Zn Ge Se Se Cu Cu Se Se Zn Ge Se Se Cu Cu Se Se Zn Ge Se Se Cu Ba O Ti O O Ba O Ti O O Ba O Ti O O Ba O Ti O O Ba O Ti O O Ba O Ti O O Ba O Ti O O Ba O Ti O O Ba O Ti O O Ba O Ti O O", "substrate_atoms": 32, "positions_from_the_learned_potential_A": [[2.78, 0.02, 6.56], [1.17, 4.06, 6.74], [4.4, 1.51, 6.74], [2.78, 2.78, 8.16], [5.56, 5.56, 8.22], [4.18, 4.2, 9.65], [1.37, 1.36, 9.65], [5.56, 2.78, 11.0], [2.78, 5.56, 11.0], [4.14, 1.42, 12.34], [1.42, 4.14, 12.34], [5.56, 5.56, 13.78], [2.78, 2.78, 13.78], [1.42, 1.42, 15.22], [4.14, 4.14, 15.22], [2.78, 5.56, 16.56], [5.56, 2.78, 16.56], [1.36, 4.2, 17.91], [4.2, 1.36, 17.91], [2.78, 2.78, 19.35], [5.56, 5.56, 19.35], [4.2, 4.2, 20.79], [1.36, 1.36, 20.79], [0.0, 2.78, 22.13], [2.78, 0.0, 22.15], [4.15, 1.44, 23.48], [1.42, 4.13, 23.48], [5.56, 5.56, 24.91], [2.78, 2.78, 24.94], [1.52, 1.29, 26.32], [4.04, 4.25, 26.32], [0.0, 2.78, 27.25], [1.44, 4.24, 47.18], [1.44, 1.46, 47.2], [1.45, 1.46, 45.29], [0.05, 2.85, 45.28], [2.83, 2.84, 45.28], [1.44, 4.25, 43.22], [1.44, 1.45, 43.22], [1.43, 1.54, 41.22], [0.08, 2.81, 41.22], [2.84, 2.8, 41.22], [1.44, 4.27, 39.2], [1.44, 1.44, 39.2], [1.43, 1.54, 37.19], [0.08, 2.81, 37.19], [2.84, 2.8, 37.19], [1.44, 4.27, 35.17], [1.44, 1.44, 35.17], [1.44, 1.53, 33.18], [0.06, 2.81, 33.17], [2.82, 2.81, 33.16], [1.43, 4.25, 31.11], [1.43, 1.44, 31.15], [1.54, 1.49, 29.22], [0.02, 2.79, 29.17], [2.79, 2.78, 29.15], [4.22, 1.46, 47.18], [4.22, 4.24, 47.2], [4.23, 4.24, 45.29], [2.83, 0.07, 45.28], [0.05, 0.06, 45.28], [4.22, 1.47, 43.22], [4.22, 4.23, 43.22], [4.21, 4.32, 41.22], [2.86, 0.03, 41.22], [0.05, 0.02, 41.22], [4.22, 1.49, 39.2], [4.22, 4.22, 39.2], [4.21, 4.32, 37.19], [2.86, 0.03, 37.19], [0.05, 0.02, 37.19], [4.22, 1.49, 35.17], [4.22, 4.22, 35.17], [4.22, 4.31, 33.19], [2.84, 0.03, 33.16], [0.04, 0.03, 33.16], [4.24, 1.49, 31.11], [4.22, 4.23, 31.14], [4.23, 4.34, 29.23], [2.79, 0.02, 29.19], [5.55, 0.0, 29.1]], "relaxed_positions_A": [[2.78, 0.02, 6.56], [1.17, 4.06, 6.74], [4.4, 1.51, 6.74], [2.78, 2.78, 8.16], [5.56, 5.56, 8.22], [4.18, 4.2, 9.65], [1.37, 1.36, 9.65], [5.56, 2.78, 11.0], [2.78, 5.56, 11.0], [4.14, 1.42, 12.34], [1.42, 4.14, 12.34], [5.56, 5.56, 13.78], [2.78, 2.78, 13.78], [1.42, 1.42, 15.22], [4.14, 4.14, 15.22], [2.78, 5.56, 16.56], [5.56, 2.78, 16.56], [1.36, 4.2, 17.91], [4.2, 1.36, 17.91], [2.78, 2.78, 19.35], [5.56, 5.56, 19.35], [4.2, 4.2, 20.79], [1.36, 1.36, 20.79], [-0.0, 2.78, 22.12], [2.78, 0.0, 22.14], [4.14, 1.43, 23.47], [1.41, 4.13, 23.46], [5.56, 5.55, 24.89], [2.77, 2.78, 24.92], [1.51, 1.3, 26.32], [4.04, 4.26, 26.32], [-0.01, 2.78, 27.27], [1.45, 4.24, 47.18], [1.45, 1.45, 47.21], [1.45, 1.46, 45.29], [0.06, 2.85, 45.28], [2.84, 2.84, 45.28], [1.45, 4.25, 43.22], [1.45, 1.45, 43.22], [1.43, 1.54, 41.22], [0.09, 2.81, 41.23], [2.84, 2.8, 41.22], [1.44, 4.27, 39.21], [1.45, 1.44, 39.21], [1.43, 1.54, 37.19], [0.09, 2.81, 37.19], [2.84, 2.8, 37.19], [1.44, 4.27, 35.17], [1.45, 1.44, 35.17], [1.45, 1.53, 33.17], [0.06, 2.81, 33.17], [2.83, 2.81, 33.16], [1.44, 4.24, 31.1], [1.44, 1.44, 31.15], [1.55, 1.49, 29.22], [0.02, 2.8, 29.18], [2.79, 2.79, 29.14], [4.23, 1.46, 47.18], [4.23, 4.24, 47.21], [4.23, 4.24, 45.29], [2.84, 0.07, 45.28], [0.06, 0.06, 45.28], [4.23, 1.47, 43.22], [4.23, 4.23, 43.22], [4.21, 4.32, 41.22], [2.87, 0.03, 41.23], [0.06, 0.02, 41.22], [4.22, 1.48, 39.21], [4.23, 4.22, 39.21], [4.21, 4.32, 37.19], [2.87, 0.03, 37.19], [0.06, 0.02, 37.19], [4.22, 1.48, 35.17], [4.23, 4.22, 35.17], [4.23, 4.31, 33.18], [2.84, 0.03, 33.17], [0.05, 0.03, 33.17], [4.25, 1.48, 31.11], [4.23, 4.23, 31.15], [4.24, 4.34, 29.22], [2.8, 0.03, 29.22], [5.55, 0.01, 29.09]], "largest_force_eV_per_A": 0.01}, "notes_on_the_results": {"known_limit": "Our DFT code often warns that a k-mesh, which is shifted off Γ, lacks the crystal's symmetry. For 107 bulk crystals with that warning, the HSE06 gaps were within 0.1 eV of VASP's. Its effect on the slabs is untested. ", "warnings": ["Cu₂ZnGeSe₄'s bare levels, and so the dipole, are those of its partly filled plane, and may be far from a real surface's. So may the line-up, where the crystals hardly bond."]}, "run_times": ["structure search with the learned potential PET-MAD and D3 (82 atoms): 276 s on 16 vCPUs (AMD EPYC).", "r²SCAN+rVV10 potentials and edges of a bulk crystal in our DFT code, 2 runs (5 to 8 atoms): 9 to 17 s each on 16 vCPUs (Intel Xeon).", "HSE06 band edges of a bulk crystal in our DFT code, 2 runs (5 to 8 atoms): 12 to 19 s each on 16 vCPUs (AMD EPYC, Intel Xeon).", "r²SCAN+rVV10 relaxation of a slab in our DFT code, 5 runs (32 to 82 atoms): 42 to 320 s each on 16 vCPUs (AMD EPYC, Intel Xeon).", "r²SCAN+rVV10 single point of a slab in our DFT code, 5 runs (32 to 82 atoms): 14 to 83 s each on 16 vCPUs (AMD EPYC, Intel Xeon)."]}